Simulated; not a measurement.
{"formula": "MnSbO2At", "space_group": "P2_1/m", "property": "orbital make-up of the electronic states", "method": {"name": "r²SCAN+rVV10, with Löwdin's projections of the states", "program": "our DFT code", "known_error": "In our tests on 61 crystals, our DFT code and VASP agreed within 0.05 eV on a centre and 1 point on a share nine times in ten, but another choice of orbitals often changes a share by 10 to 60% of itself, and typically moves a centre by 0.1 eV, or by 0.3 for an early metal's d and 0.7 for a metal's p."}, "notes": ["Our DFT code projects the states on free atoms' orbitals, made orthogonal by Löwdin's method, and our own script averages over energy, so counts and shares are approximate.", "A shell's centre is the mean energy of the middle 80% of its filled states, over all its element's atoms, and its marks are the means around their 10% and 90% points. Its count includes its share of the bonds, so a formally empty shell has one too.", "What a shell has below the lowest energy that is counted, as in the 2s bands of N, O and F, is left out, so its count can be short.", "Energies are from the valence-band top, and states are counted down to −12 eV, or −17 for Sb 5s. A shell may have gaps between its marks, so its centre is a mean and needn't be a level. Weight in a distant band can pull a mark far out, and the centre too.", "The shares of the highest filled and the lowest empty state are means over any states that are degenerate with them. Those within 0.3 eV can differ, since a flatter band nearby can outweigh that state.", "The rest of the states lies in shells that aren't named, such as most elements' outer s, or in no orbital, as between the atoms. Most metals' empty p shells aren't projected on, so their neighbours' counts and shares take in part of that weight.", "These states are calculated without spin–orbit coupling, which would split At 6p and Sb 5p.", "The remaining notes are on the crystal's structure and ground state.", "Nearly all the compounds of At from which the hull is built are copies of like elements' compounds, so a missing competing phase is likelier than usual.", "Spin–orbit coupling, left out unless a result names it, is strong in At. In our r²SCAN tests it raised four astatides' formation energies by 0.2 eV per At atom, lowered KAtF₄'s by as much, and narrowed the astatides' gaps by up to 0.9 eV.", "Without a U, the gap in r²SCAN+rVV10 of a compound with moments on an open d shell can be several times too narrow.", "With spin–orbit coupling a gap in r²SCAN+rVV10 is usually too narrow, so it needn't be nearer the real one than the gap without.", "r²SCAN+rVV10 can choose the wrong magnetic order, or give one to a crystal that really has none."], "caution": "The crystal's structure or ground state is in some doubt; see the notes after the results.", "values": {"filled_shells": {"Mn 3d": {"electrons_per_atom": 5.3, "centre_eV": -2.71, "lower_mark_eV": -5.2, "upper_mark_eV": -1.1}, "Sb 5s": {"electrons_per_atom": 1.6, "centre_eV": -7.84, "lower_mark_eV": -10.8, "upper_mark_eV": -1.6}, "Sb 5p": {"electrons_per_atom": 1.6, "centre_eV": -5.1, "lower_mark_eV": -7.2, "upper_mark_eV": -1.9}, "O 2p": {"electrons_per_atom": 5.1, "centre_eV": -5.13, "lower_mark_eV": -8.0, "upper_mark_eV": -2.4}, "At 6p": {"electrons_per_atom": 5.4, "centre_eV": -1.91, "lower_mark_eV": -3.9, "upper_mark_eV": -0.5}}, "shares_within_0.3_eV_of_the_valence_band_top_percent": {"At 6p": 90, "Mn 3d": 5, "O 2p": 2, "Sb 5p": 1, "Sb 5s": 1, "the rest": 1}, "shares_within_0.3_eV_of_the_conduction_band_bottom_percent": {"Sb 5p": 51, "O 2p": 10, "Mn 3d": 10, "At 6p": 3, "Sb 5s": 1, "the rest": 25}, "shares_of_the_highest_filled_state_percent": {"At 6p": 94, "Mn 3d": 4, "the rest": 1}, "shares_of_the_lowest_empty_state_percent": {"Sb 5p": 47, "O 2p": 14, "Mn 3d": 6, "Sb 5s": 3, "At 6p": 3, "the rest": 26}}, "structure": {"cell": {"a": 7.191, "b": 4.099, "c": 7.353, "beta": 92.3}, "sites": [["Mn", "2e", 0.132, 0.25, 0.0885], ["Sb", "2e", 0.6183, 0.25, 0.1595], ["O", "2e", 0.4021, 0.25, 0.9558], ["O", "2e", 0.8502, 0.25, 0.0096], ["At", "2e", 0.236, 0.25, 0.4513]], "relaxed_in": "r²SCAN+rVV10", "starting_structure": "a guess, made by putting other elements into another crystal's structure, with its cell estimated from like compounds, by learned potentials and a fit to DFT's volumes"}, "ground_state": {"method": "r²SCAN+rVV10", "program": "our DFT code", "energy_above_hull_meV_per_atom": 97, "magnetic_order": "antiferromagnetic"}, "notes_on_the_results": {"notes": ["The remaining notes are on the crystal's structure and ground state.", "In its magnetic order, a distortion strains the crystal by up to 0.4% and shifts atoms by up to 0.03 Å, which is averaged out in the structure that is given.", "The ground state's band edges weren't searched for again with spin–orbit coupling, so its gap with that may be too wide."]}, "run_times": {"this_property": ["Our DFT code, r²SCAN+rVV10 single point with density of states (20 atoms, 4×4×4 k-mesh, 8×8×8 k-mesh for the density of states, spin-polarised): 6.7 min on 16 vCPUs (Intel Xeon)."]}}